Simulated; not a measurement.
{"property": "binding of a point defect to a dislocation", "host": "Ta", "host_structure": "bcc", "dislocation": "1/2⟨111⟩ edge dislocation", "burgers_vector": "1/2⟨111⟩, 2.84 Å long", "line": "⟨112⟩", "glide_plane": "{110}", "defect": "Ru in place of Ta", "series": ["Substitutes for Ta, and its vacancy, at the 1/2⟨111⟩ edge dislocation in Ta, by defect", "Ru in place of Ta at the dislocations of Ta, by dislocation", "Substitutional Ru at the 1/2⟨111⟩ edge dislocation in bcc elements, by host"], "definition": "The defect's energy in the perfect crystal less that at its best place found at the core, each over the same cell without it, so that a positive value means attraction. The defect is defined by the atoms added and removed, and may take any shape.", "cell": "A periodic cell of 414 atoms, 8.0 Å long along the line, has two straight dislocations of opposite sign. Each lies 20 Å from the nearest other, and the cell was strained to cancel its mean normal stresses across the line, which leaves shear stresses of up to 0.3 GPa. One dislocation takes the defect.", "method": "Plane-wave PAW DFT in our DFT code, at 0 K, with no vibrations or spin–orbit coupling. Every run has a cutoff of 330 eV (the middle of its fade, and below the program's default for many elements), with our DFT code's larger frozen core for Ta, and Gaussian smearing of 0.25 eV. PBEsol relaxed the structures, at its own lattice. The values in r²SCAN and RPBE are single points on those, scaled to each one's own volume. Each supercell's energy follows our DFT code's search for lower electronic states, magnetic ones included. The reference is a perfect supercell of 216 atoms with the same length along the line. Forces are under 0.02 eV/Å, with the atoms over 11 Å across the line from the defect held, on a 1×1×2 k-mesh that is shifted by a quarter step. Half-shifted meshes of 2×2×8 and 3×3×8 in the two cells, run from the same moments with no new search, change PBEsol's binding by -0.01 eV, which is added to each method's value. They also decide between places within 0.08 eV.", "search": "At the core the learned potential PET-MAD made 47 relaxations, from unlike sites and from random leaps. DFT relaxed 5 structures: the lowest of those and some sites picked for their strain or bonding. The perfect crystal was searched likewise, with 1 in DFT.", "known_errors": "This kind of calculation narrowly missed its check against measurements. r²SCAN gave 9 of 13 bindings within a factor of 1.5 (median error 18%), while H in Al, N in Fe, O in Ta and Ag in Al were 36 to 70% too weak. Differences between like cases had 13 of 16 signs right, but a median error of 53%, where 50% was allowed. That covers only the hosts Al, Fe, Ni, Cu, Ag, Ta and W. In a test with embedded-atom potentials, this cell bound a vacancy 8% more strongly in W and 2% more strongly in Fe than a cell over twice as wide. In 5 DFT repeats, a line at least half as long again changed the binding by 0.015 eV (3%) on average. In 11 random cases, a search twice as wide and from another seed changed none by over 0.03 eV (3%). On nine bindings in Al, Cu, Mo and W, eight of them in smaller cells, r²SCAN in VASP differed by 0.012 eV (2%) on average, and by at most 0.035 eV (9%). On 27 in Al, Nb and Ta it differed by 0.029 eV (4%) on average, and most for Fe, whose moments differed too: by 0.12 eV (14%) in Ta, and by 0.23 eV in Nb, where our DFT code found no binding. In 58 tests of r²SCAN, PBEsol and RPBE on small cells, these settings gave forces within 0.5% of those at 600 eV with the default cores.", "binding_energy_eV": {"PBEsol": 0.22, "r²SCAN": 0.24, "RPBE": 0.25}, "agreement": "All find attraction. They span 0.03 eV, or 13% of their mean size.", "by_place": {"about": "PBEsol's binding at each unlike place that it relaxed, on the relaxations' mesh, plus the finer meshes' change of the best place's binding. So the other rows can be 0.1 eV off.", "columns": ["x from the core's middle (Å)", "y", "the clean site's volume (% over the crystal's)", "nearest atoms", "binding (eV)"], "rows": [[-1.8, -0.8, -3.3, "8 Ta at 2.49–3.02 Å", 0.22], [-0.9, -0.8, -3.2, "9 Ta at 2.48–3.08 Å", 0.22], [0.0, -3.1, -3.8, "12 Ta at 2.64–3.24 Å", 0.14], [-14.5, 0.0, -0.3, "14 Ta at 2.77–3.31 Å", 0.03, "between the dislocations"], [0.5, 1.9, 11.5, "9 Ta at 2.62–3.27 Å", -0.73]]}, "structures_in_PBEsol": {"about": "Of the main states. Atoms are given in Å from the guest, with z along the line, and at the core y normal to {110}. The crystal's nearest neighbours are 2.84 Å apart. A Löwdin charge depends on its basis, and suits only a comparison of the two places.", "clean_core": {"atoms_unlike_the_crystal's_by_common_neighbour_analysis_in_8.04_ang_of_line": {"other": 13}}, "at_the_core": {"ang_from_the_core's_middle": 1.9, "side": "the extra half-plane's (compressed)", "clean_site's_Voronoi_volume_percent_over_the_crystal's": -3.3, "nearest_atoms": "8 Ta at 2.49–3.02 Å", "ang_off_its_site": 0.12, "host_atoms_that_moved_over_0.3_bonds": 0, "Lowdin_charge_e": 0.17, "moment_added_to_the_cell_muB": 0.0, "atoms": ["Ru 0.00 0.00 0.00", "Ta 2.48 0.11 0.20", "Ta -2.51 0.32 0.04", "Ta 0.82 -2.27 -1.22", "Ta -0.95 -2.19 1.41", "Ta -0.82 0.14 -2.65", "Ta 0.07 2.46 1.35", "Ta 0.87 0.04 2.69", "Ta -0.94 2.57 -1.28", "Ta 1.75 0.11 -2.59", "Ta -1.88 -2.18 -1.27", "Ta -1.71 0.26 2.69", "Ta 1.75 -2.33 1.46", "Ta 2.35 2.54 -1.22"]}, "in_the_perfect_crystal": {"nearest_atoms": "14 Ta at 2.78–3.31 Å", "ang_off_its_site": 0.0, "host_atoms_that_moved_over_0.3_bonds": 0, "Lowdin_charge_e": 0.18, "moment_added_to_the_cell_muB": 0.0, "atoms": ["Ru 0.00 0.00 0.00", "Ta 0.93 -2.27 -1.31", "Ta -2.78 0.00 0.00", "Ta -0.93 2.27 1.32", "Ta 2.78 0.00 0.00", "Ta -0.93 -2.27 1.32", "Ta 0.93 2.27 -1.32", "Ta -0.93 0.00 -2.63", "Ta 0.93 0.00 2.64", "Ta -1.90 -2.33 -1.35", "Ta 1.91 2.33 1.35", "Ta -1.90 2.33 -1.35", "Ta 1.91 -2.33 1.35", "Ta -1.90 0.00 2.71", "Ta 1.90 0.00 -2.71"]}}, "run_times": ["PBEsol relaxation of the host alone in the dipole's cell, with a search for lower electronic states, in our DFT code (414 atoms): 88 s on one H200.", "a search of a defect's sites and shapes, with the learned potential PET-MAD, 2 runs (216 to 414 atoms): 74 to 163 s each on 16 vCPUs (AMD EPYC).", "PBEsol relaxation of the defect in the dipole's cell, with a search for lower electronic states, in our DFT code, 5 runs (414 atoms): 85 to 98 s each on one H200.", "PBEsol single point of the host alone in the dipole's cell, on a finer mesh, in our DFT code (414 atoms): 34 s on one H100.", "PBEsol single point of the defect in the dipole's cell, on a finer mesh, in our DFT code, 3 runs (414 atoms): 33 to 34 s each on one H200.", "r²SCAN single point of the defect in the dipole's cell, with a search for lower electronic states, in our DFT code (414 atoms): 122 s on one H200.", "r²SCAN single point of the host alone in the dipole's cell, with a search for lower electronic states, in our DFT code (414 atoms): 118 s on one H100.", "RPBE single point of the defect in the dipole's cell, with a search for lower electronic states, in our DFT code (414 atoms): 72 s on one H200.", "RPBE single point of the host alone in the dipole's cell, with a search for lower electronic states, in our DFT code (414 atoms): 64 s on one H200.", "PBEsol relaxation of the host alone in the perfect supercell, with a search for lower electronic states, in our DFT code (216 atoms): 687 s on 16 vCPUs (AMD EPYC).", "PBEsol relaxation of the defect in the perfect supercell, with a search for lower electronic states, in our DFT code (216 atoms): 945 s on 16 vCPUs (Intel Xeon).", "PBEsol single point of the host alone in the perfect supercell, on a finer mesh, in our DFT code (216 atoms): 20 s on one H200.", "PBEsol single point of the defect in the perfect supercell, on a finer mesh, in our DFT code (216 atoms): 22 s on one H200.", "r²SCAN single point of the defect in the perfect supercell, with a search for lower electronic states, in our DFT code (216 atoms): 1,859 s on 16 vCPUs (AMD EPYC).", "r²SCAN single point of the host alone in the perfect supercell, with a search for lower electronic states, in our DFT code (216 atoms): 1,145 s on 16 vCPUs (AMD EPYC).", "RPBE single point of the defect in the perfect supercell, with a search for lower electronic states, in our DFT code (216 atoms): 1,290 s on 16 vCPUs (AMD EPYC).", "RPBE single point of the host alone in the perfect supercell, with a search for lower electronic states, in our DFT code (216 atoms): 814 s on 16 vCPUs (AMD EPYC)."]}